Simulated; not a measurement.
{"series": "Nb clusters on bare CoSi₂(111), ending in a Si–Co–Si trilayer", "what_changes": "the number of atoms", "about": "These values are gathered from the members' own records, and the series may have further members that aren't given here. A pair of members is compared in the methods that have both. The methods disagree on it if two put it in opposite orders, each by more than any stated margin, and it's otherwise too close to tell if one is within that margin. Signs are counted likewise. A percentage is null where the mean size is within the margin. Agreement between methods doesn't show that they're right.", "quantities": [{"quantity": "binding of the last atom, against a lone adatom, in eV", "methods_and_checks": ["Slab DFT in our DFT code, on the lowest flat and heaped clusters that a search with learned potentials and DFT found. Each semilocal method relaxed those, and any hybrid's or VASP's values are single points. A positive binding is a gain. One that breaks or much stretches a bond of the slab counts as reacted, and is used only where no other was found, or where most clusters react. A cluster is heaped if an atom sits on top of others, or stands over 1.2 Å above one and clearly further from the slab, so an upright one counts. Any other is called flat, and can be tilted, puckered or even three-dimensional. Either may be a saddle. This method missed our own marks against measurements. In r²SCAN+rVV10, dimers' binding on metals had a median error of 47% (0.09 eV; always guessing the measured median gives 34%), too strong in 6 of 14, with the right sign in 10 of 11 changes over 0.1 eV. Lone atoms' binding, nearly all on metals, had a median error of 26% (0.53 eV; always guessing the measured median gives 15%), too strong in 21 of 26, with the right sign in 48 of 62 changes over 0.1 eV. Whether the flat cluster of six is the lower gave the observed wetting in 50 of 59 pairs, and wrongly said 'wets' in 9 and 'does not wet' in 0, while guessing that metals alone are wetted gets 50. No nitride, silica or passivated face was among these. The search can miss a form's lowest cluster, and the slab, its mesh or a sheet's cell can be too small. A search of twice the effort from another seed, on 25 random pairs whose surface mostly stays intact, ended over 0.1 eV lower for 8 of 129 structures and as much higher for 1 (by at most 1.2 eV, or 11% of that one's binding against free atoms). It found 6 forms that the first hadn't, and missed 3. With a denser mesh (and a metal one layer thicker) or a wider sheet, the binding per atom of 12 clusters of four against free atoms moved by at most 0.09 eV (2%). Heaped less flat moved by at most 0.11 eV (10% of its mean size), but for one case whose new search missed the lowest heap, by 2.0 eV."], "members": [{"member": "2 atoms", "r²SCAN+rVV10": -2.46, "RPBE": -2.08}, {"member": "5 atoms", "note": "Its flat form's atoms differ in height by 1.1 Å, so that form isn't a level layer. Its own record lists doubts.", "r²SCAN+rVV10": -1.39, "RPBE": -0.98}, {"member": "6 atoms", "note": "Its flat form's atoms differ in height by 1.0 Å, so that form isn't a level layer. Its own record lists doubts.", "r²SCAN+rVV10": -1.0, "RPBE": -0.71}], "agreement": {"margin": 0.05, "RPBE against r²SCAN+rVV10": {"on_each_member's_sign": {"agree": 3, "disagree": 0}, "on_each_pair's_order": {"agree": 3, "disagree": 0}, "mean_difference": 0.36, "mean_absolute_difference_as_percent_of_the_mean_size": 22.3, "mean_absolute_difference_in_changes_between_members_as_percent_of_their_mean_size": 8.2}}}, {"quantity": "energy per atom over the bulk metal, in eV", "methods_and_checks": ["Slab DFT in our DFT code, on the lowest flat and heaped clusters that a search with learned potentials and DFT found. Each semilocal method relaxed those, and any hybrid's or VASP's values are single points. A positive binding is a gain. One that breaks or much stretches a bond of the slab counts as reacted, and is used only where no other was found, or where most clusters react. A cluster is heaped if an atom sits on top of others, or stands over 1.2 Å above one and clearly further from the slab, so an upright one counts. Any other is called flat, and can be tilted, puckered or even three-dimensional. Either may be a saddle. This method missed our own marks against measurements. In r²SCAN+rVV10, dimers' binding on metals had a median error of 47% (0.09 eV; always guessing the measured median gives 34%), too strong in 6 of 14, with the right sign in 10 of 11 changes over 0.1 eV. Lone atoms' binding, nearly all on metals, had a median error of 26% (0.53 eV; always guessing the measured median gives 15%), too strong in 21 of 26, with the right sign in 48 of 62 changes over 0.1 eV. Whether the flat cluster of six is the lower gave the observed wetting in 50 of 59 pairs, and wrongly said 'wets' in 9 and 'does not wet' in 0, while guessing that metals alone are wetted gets 50. No nitride, silica or passivated face was among these. The search can miss a form's lowest cluster, and the slab, its mesh or a sheet's cell can be too small. A search of twice the effort from another seed, on 25 random pairs whose surface mostly stays intact, ended over 0.1 eV lower for 8 of 129 structures and as much higher for 1 (by at most 1.2 eV, or 11% of that one's binding against free atoms). It found 6 forms that the first hadn't, and missed 3. With a denser mesh (and a metal one layer thicker) or a wider sheet, the binding per atom of 12 clusters of four against free atoms moved by at most 0.09 eV (2%). Heaped less flat moved by at most 0.11 eV (10% of its mean size), but for one case whose new search missed the lowest heap, by 2.0 eV."], "members": [{"member": "2 atoms", "r²SCAN+rVV10": 0.45, "RPBE": 0.59}, {"member": "4 atoms", "note": "Its flat form's atoms differ in height by 1.1 Å, so that form isn't a level layer. A reacted structure lies 0.8 eV lower in r²SCAN+rVV10. Its own record lists doubts.", "r²SCAN+rVV10": 0.26, "RPBE": 0.39}, {"member": "5 atoms", "note": "Its flat form's atoms differ in height by 1.1 Å, so that form isn't a level layer. Its own record lists doubts.", "r²SCAN+rVV10": 0.33, "RPBE": 0.42}, {"member": "6 atoms", "note": "Its flat form's atoms differ in height by 1.0 Å, so that form isn't a level layer. Its own record lists doubts.", "r²SCAN+rVV10": 0.31, "RPBE": 0.39}], "agreement": {"margin": 0.04, "RPBE against r²SCAN+rVV10": {"on_each_member's_sign": {"agree": 4, "disagree": 0}, "on_each_pair's_order": {"agree": 3, "disagree": 0, "too_close_to_tell": 3}, "mean_difference": 0.11, "mean_absolute_difference_as_percent_of_the_mean_size": 32.6, "mean_absolute_difference_in_changes_between_members_as_percent_of_their_mean_size": 37.3}}}, {"quantity": "heaped less flat, for the whole cluster (positive if flat is lower), in eV", "methods_and_checks": ["Slab DFT in our DFT code, on the lowest flat and heaped clusters that a search with learned potentials and DFT found. Each semilocal method relaxed those, and any hybrid's or VASP's values are single points. A positive binding is a gain. One that breaks or much stretches a bond of the slab counts as reacted, and is used only where no other was found, or where most clusters react. A cluster is heaped if an atom sits on top of others, or stands over 1.2 Å above one and clearly further from the slab, so an upright one counts. Any other is called flat, and can be tilted, puckered or even three-dimensional. Either may be a saddle. This method missed our own marks against measurements. In r²SCAN+rVV10, dimers' binding on metals had a median error of 47% (0.09 eV; always guessing the measured median gives 34%), too strong in 6 of 14, with the right sign in 10 of 11 changes over 0.1 eV. Lone atoms' binding, nearly all on metals, had a median error of 26% (0.53 eV; always guessing the measured median gives 15%), too strong in 21 of 26, with the right sign in 48 of 62 changes over 0.1 eV. Whether the flat cluster of six is the lower gave the observed wetting in 50 of 59 pairs, and wrongly said 'wets' in 9 and 'does not wet' in 0, while guessing that metals alone are wetted gets 50. No nitride, silica or passivated face was among these. The search can miss a form's lowest cluster, and the slab, its mesh or a sheet's cell can be too small. A search of twice the effort from another seed, on 25 random pairs whose surface mostly stays intact, ended over 0.1 eV lower for 8 of 129 structures and as much higher for 1 (by at most 1.2 eV, or 11% of that one's binding against free atoms). It found 6 forms that the first hadn't, and missed 3. With a denser mesh (and a metal one layer thicker) or a wider sheet, the binding per atom of 12 clusters of four against free atoms moved by at most 0.09 eV (2%). Heaped less flat moved by at most 0.11 eV (10% of its mean size), but for one case whose new search missed the lowest heap, by 2.0 eV."], "members": [{"member": "4 atoms", "note": "Its flat form's atoms differ in height by 1.1 Å, so that form isn't a level layer. A reacted structure lies 0.8 eV lower in r²SCAN+rVV10. Its own record lists doubts.", "r²SCAN+rVV10": 1.06, "RPBE": 0.78}, {"member": "5 atoms", "note": "Its flat form's atoms differ in height by 1.1 Å, so that form isn't a level layer. Its own record lists doubts.", "r²SCAN+rVV10": 0.05, "RPBE": -0.18}, {"member": "6 atoms", "note": "Its flat form's atoms differ in height by 1.0 Å, so that form isn't a level layer. Its own record lists doubts.", "r²SCAN+rVV10": -0.01, "RPBE": -0.23}], "agreement": {"margin": 0.05, "RPBE against r²SCAN+rVV10": {"on_each_member's_sign": {"agree": 1, "disagree": 0, "too_close_to_tell": 2}, "on_each_pair's_order": {"agree": 2, "disagree": 0, "too_close_to_tell": 1}, "mean_difference": -0.243, "mean_absolute_difference_as_percent_of_the_mean_size": 65.2, "mean_absolute_difference_in_changes_between_members_as_percent_of_their_mean_size": 5.6}}}]}